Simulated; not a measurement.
{"capacitor": "A film of polar (Pca2₁) Hf₀.₅Zr₀.₅O₂ (001), 8 cation planes thick, at the polar bulk's lattice, between W(110) electrodes, polarised upwards, with one added O atom between cation planes 2 and 3", "model": "It's a periodic stack at 0 K, which starts as one domain with abrupt, coherent interfaces, though the search may move their outermost anions. One slab of the electrode joins the film's top to the next image's bottom, which shorts the capacitor. The cell's area is 79.2 Å², each plane has 6 of the film's cations, and the electrodes are strained onto it. The alloy is one ordered arrangement, with the same composition in every layer, so its gap can differ from a random alloy's. Unless a change is named, the film starts stoichiometric, with each face ending in half of a plane of O, one for each outermost cation. Polarisation is counted from the cubic fluorite's, with every O kept between its two planes of cations.", "method": "Plane-wave PAW DFT in VASP 6.6.1 at 520 eV, with 2 irreducible k-points, Gaussian smearing of 0.15 eV and no spin. For each face the learned potential PET-MAD proposed structures, from a basin-hopping search of the registry and the outermost atoms' places, at one orientation of the electrode. Where it found several low ones, they were ranked by three DFT steps each, in a film of 6 cation planes whose middle was held as in the bulk. The whole stack's atoms and its third cell vector were then relaxed in r²SCAN+rVV10, with PET-MAD proposing the steps. Every other method is a single point on that structure. In that relaxed stack PET-MAD tried 24 places for the atom. PET-MAD can miss a charged form or a better site, so a last start was copied from the ion that DFT found in another of our calculations. After three DFT steps the potential's best starts, and then that one, had 0.08 eV (where the defect left its sort of site) and 0.00 eV over the one that was relaxed in r²SCAN+rVV10, as a neutral cell. The defect repeats every 79 Å² (1.3×10¹⁴ cm⁻²), with its nearest image 5.2 Å away. A defect can trade electrons with the electrodes, and a charged one is then a sheet of charge, which can cost more than a dilute one would. The O comes from O₂ at 0 K, with no zero-point energy or correction of the molecule's binding. Where atoms took each other's sites, the defect is given where it ended. The bands' shifts are those of the electrostatic potential at the cations. A barrier is the distance from the Fermi level to the film's band edge, extrapolated to its outermost cations along the straight line of the electrostatic potential at its middle's atoms, whose slope is the field. In a polar (001) fluorite that line is fitted with a tail from each face, which falls to 31% a plane, so its field is the one that the middle would have without the faces' distortions. r²SCAN+rVV10's edges are those of a crystal that repeats the film's middle, on a Γ-centred mesh and without spin–orbit coupling. A layer's offset is null where it lacks a fifth or more of the bulk's anions.", "known_errors": "These energies have no measured values to be checked against. Faces of nearly the same energy can have very different barriers, and the search can miss a lower one. Between HfO₂, Hf₀.₅Zr₀.₅O₂ and ZrO₂ on one electrode, beyond the usual shift between those films, 30% of the barriers differed by over 0.25 eV (14% of their mean), and the worst by 2.5 eV, which can reverse the change on switching. So such a difference may come from the face that was found, and not from the film or electrode.", "numerical_checks": "The relaxation took 12 DFT points, and left a largest force of 0.045 eV/Å. A single point with spin ended with no moment over 0.05 µB.", "doubts": ["Some of these results are doubtful; see the notes after them."], "the_film's_bulk": {"lattice": "stress-free", "atoms_in_its_cell": 12, "that_cell's_r²SCAN+rVV10_edges_A": [5.245, 5.035, 5.057], "angles_deg": [90.0, 90.0, 90.0], "gaps_eV": {"r²SCAN+rVV10": 4.59, "PBEsol": 4.03, "LDA": 3.97, "RPBE": 4.14, "TASK": 5.33, "HSE06": 5.75}, "the_polar_phase's_r²SCAN+rVV10_polarisation_across_the_film_uC_per_cm2": 54.7, "its_PBEsol_optical_permittivity": 5.22}, "the_electrodes": {"crystal": "bcc W", "face": "W(110)", "r²SCAN+rVV10_bulk_a_b_c_A": [3.153, 3.153, 3.153], "principal_strains_to_fit_the_film_percent": [2.1, 0.3], "atomic_planes": 5, "atoms_in_its_first_plane": {"W": 11}}, "energy_to_make_it_eV": {"r²SCAN+rVV10": -1.61, "PBEsol": -1.45, "LDA": -1.74, "RPBE": -1.27, "the_methods_agree_in_sign": "yes", "PBEsol_on_a_finer_k-mesh": -1.45}, "without_the_defect": {"outcome": "It stays polar, with 107% of the bulk's polarisation across its middle.", "r²SCAN+rVV10_barriers_at_the_bottom_and_top_eV": {"for_electrons": [1.56, 2.04], "for_holes": [3.06, 2.58]}, "r²SCAN+rVV10_upward_field_MV_per_cm": 2.7}, "r²SCAN+rVV10_surroundings": {"the_moved_or_added_atom": {"height_above_the_bottom_cation_plane_A": 4.35, "its_nearest_atoms_A": "Hf 1.98; Hf 2.03; Zr 2.15; O 2.30; O 2.44; O 2.57; O 2.62; O 2.65", "Bader_charge_e": -1.26}, "electrons_that_the_electrode's_own_atoms_gain_at_the_bottom_and_top_by_Bader": [-0.55, -0.15], "cation_planes_from_the_bottom": {"height_A": [0.0, 2.51, 5.07, 7.61, 10.15, 12.68, 15.19, 17.69], "cations'_offset_above_their_layer's_anions_A": [null, 0.43, 0.35, 0.26, 0.27, 0.28, 0.28, null], "that_offset_in_the_bulk_A": [0.29, 0.29, 0.29, 0.29, 0.29, 0.29, 0.29, 0.29], "states_at_the_Fermi_level_per_eV_and_cation": [0.078, 0.0042, 0.00022, 1.7e-05, 5.8e-05, 0.00065, 0.0092, 0.22], "cations'_mean_Bader_charge_e": [2.49, 2.66, 2.67, 2.67, 2.67, 2.67, 2.67, 2.31], "that_offset_without_the_defect_A": [null, 0.29, 0.31, 0.31, 0.31, 0.32, 0.32, null], "the_defect's_shift_of_the_bands_against_the_Fermi_level_eV": [0.15, 0.32, 0.32, 0.37, 0.39, 0.29, 0.17, -0.01]}}, "r²SCAN+rVV10_structure": {"formula": "O97Hf24Zr24W55", "cell_A": [[5.245, 0.0, 0.0], [0.005, 15.105, 0.0], [-0.451, 3.872, 31.883]], "only_these_atoms_are_printed": "those within 4.5 Å of the defect", "atoms_x_y_z_A": "O 1.33 4.07 1.13; O 1.27 8.92 1.18; O 3.95 8.65 1.28; O 4.80 5.86 1.95; Zr 2.79 5.03 2.33; Hf 0.15 2.76 2.52; Hf 0.09 7.69 2.57; Zr 2.72 10.05 2.58; O 2.18 6.86 2.77; O 4.48 11.06 3.26; O 3.94 3.87 3.72; O 1.27 4.15 3.75; O 1.20 9.19 3.75; O 3.78 8.69 3.83; O 0.32 6.85 4.35; Zr 2.24 7.58 4.98; Hf 5.01 9.99 5.11; Hf 5.22 5.03 5.18; O 3.39 6.01 5.61; O 1.44 3.91 6.30; O 4.04 3.67 6.31; O 1.34 8.97 6.32; O 4.02 8.65 6.42; O 1.05 6.32 6.47; Zr 2.64 5.21 7.54; Hf 0.17 7.75 7.74; O 4.41 6.10 8.37"}, "notes_on_the_results": {"doubts": ["Atoms near the defect ended up to 1.4 Å from their sites, so the energy includes their moving, and it may be spread over several sites.", "Atoms of the film over 6 Å from the defect moved by up to 0.3 Å, so the energy includes a change in the film itself."]}, "run_times": ["r²SCAN+rVV10 relaxation of the film's bulk crystal in VASP (12 atoms): 974 s on 32 vCPUs (AMD EPYC).", "r²SCAN+rVV10, PBEsol, LDA, RPBE, TASK band edges of the film's bulk crystal in VASP (12 atoms): 110 s on 32 vCPUs (AMD EPYC).", "HSE06 band edges of the film's bulk crystal in VASP (12 atoms): 2,856 s on 32 vCPUs (AMD EPYC).", "r²SCAN+rVV10 Berry phases and PBEsol optical permittivity of the film's bulk crystal in VASP (12 atoms): 1,084 s on 32 vCPUs (AMD EPYC).", "r²SCAN+rVV10 relaxation of an electrode's bulk crystal in VASP (2 atoms): 181 s on 16 vCPUs (AMD EPYC).", "r²SCAN+rVV10 relaxation and single points of a molecule in VASP (2 atoms): 313 s on 16 vCPUs (AMD EPYC).", "search for an interface's structure with the learned potential PET-MAD, 2 runs (127 atoms): 578 to 656 s each on 32 vCPUs (Intel Xeon).", "first relaxation of a capacitor with the learned potential PET-MAD, 8 runs (163 to 199 atoms): 20 to 67 s each on 8 vCPUs (AMD EPYC).", "r²SCAN+rVV10 relaxation of a capacitor in VASP, with steps from PET-MAD, 11 runs (163 to 200 atoms): 1,349 to 3,782 s each on 32 vCPUs (AMD EPYC, Intel Xeon).", "search for a defect's site with the learned potential PET-MAD (199 atoms): 183 s on 32 vCPUs (AMD EPYC).", "r²SCAN+rVV10 single point of a capacitor in VASP, with Bader charges by critic2, 2 runs (199 to 200 atoms): 2,228 to 2,313 s each on 32 vCPUs (AMD EPYC).", "PBEsol, LDA, RPBE single points of a capacitor in VASP, 2 runs (199 to 200 atoms): 1,621 to 2,127 s each on 32 vCPUs (AMD EPYC).", "PBEsol single point of a capacitor in VASP, 2 runs (199 to 200 atoms): 1,862 to 2,415 s each on 32 vCPUs (AMD EPYC).", "r²SCAN+rVV10 single point of a capacitor with spin in VASP, 2 runs (199 to 200 atoms): 2,469 to 3,970 s each on 32 vCPUs (AMD EPYC).", "tighter r²SCAN+rVV10 single point of a capacitor with spin in VASP (199 atoms): 4,264 s on 32 vCPUs (AMD EPYC).", "TASK single point of a capacitor in VASP (199 atoms): 2,053 s on 32 vCPUs (AMD EPYC).", "r²SCAN+rVV10 band edges and Berry phase of a crystal that repeats the film's middle in VASP (12 atoms): 81 s on 32 vCPUs (AMD EPYC)."]}